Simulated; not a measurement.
{"formula": "Rb3Al2As3", "space_group": "P2_1/m", "property": "orbital make-up of the electronic states", "method": {"name": "r²SCAN+rVV10, with Löwdin's projections of the states", "program": "our DFT code", "known_error": "In our tests on 61 crystals, our DFT code and VASP agreed within 0.05 eV on a centre and 1 point on a share nine times in ten, but another choice of orbitals often changes a share by 10 to 60% of itself, and typically moves a centre by 0.1 eV, or by 0.3 for an early metal's d and 0.7 for a metal's p."}, "notes": ["Our DFT code projects the states on free atoms' orbitals, made orthogonal by Löwdin's method, and our own script averages over energy, so counts and shares are approximate.", "A shell's centre is the mean energy of the middle 80% of its filled states, over all its element's atoms, and its marks are the means around their 10% and 90% points. Its count includes its share of the bonds, so a formally empty shell has one too.", "Energies are from the valence-band top, and states are counted down to −17 eV. A shell may have gaps between its marks, so its centre is a mean and needn't be a level. Weight in a distant band can pull a mark far out, and the centre too.", "The shares of the highest filled and the lowest empty state are means over any states that are degenerate with them. Those within 0.3 eV can differ, since a flatter band nearby can outweigh that state.", "These states are calculated without spin–orbit coupling, which would split Rb 4p.", "The remaining notes are on the crystal's structure and ground state.", "The gap in r²SCAN+rVV10 is typically 20 to 30% too narrow, by our tests."], "caution": "Some of these results are doubtful; see the notes after them.", "values": {"filled_shells": {"Rb 4p": {"electrons_per_atom": 6.0, "centre_eV": -11.89, "lower_mark_eV": -12.3, "upper_mark_eV": -11.4}, "Al 3p": {"electrons_per_atom": 1.8, "centre_eV": null, "lower_mark_eV": null, "upper_mark_eV": -1.3}, "As 4s": {"electrons_per_atom": 1.6, "centre_eV": -9.7, "lower_mark_eV": -11.6, "upper_mark_eV": -4.7}, "As 4p": {"electrons_per_atom": 4.3, "centre_eV": -1.72, "lower_mark_eV": -4.6, "upper_mark_eV": -0.3}}, "shares_within_0.3_eV_of_the_valence_band_top_percent": {"As 4p": 90, "Al 3p": 2, "As 4s": 1, "the rest": 7}, "shares_within_0.3_eV_of_the_conduction_band_bottom_percent": {"Al 3p": 28, "As 4p": 12, "As 4s": 9, "the rest": 50}, "shares_of_the_highest_filled_state_percent": {"As 4p": 93, "Al 3p": 1, "As 4s": 1, "the rest": 5}, "shares_of_the_lowest_empty_state_percent": {"As 4s": 30, "Al 3p": 3, "As 4p": 3, "the rest": 65}}, "structure": {"cell": {"a": 7.77, "b": 5.963, "c": 10.647, "beta": 109.86}, "sites": [["Rb", "2e", 0.0285, 0.25, 0.1466], ["Rb", "2e", 0.3569, 0.25, 0.9383], ["Rb", "2e", 0.9592, 0.25, 0.5905], ["Al", "4f", 0.485, 0.0003, 0.3462], ["As", "2e", 0.3174, 0.25, 0.4645], ["As", "2e", 0.6724, 0.25, 0.2641], ["As", "2e", 0.7279, 0.25, 0.8187]], "relaxed_in": "r²SCAN+rVV10", "starting_structure": "a guess, made by putting other elements into another crystal's structure, and relaxing or resizing it with learned potentials"}, "ground_state": {"method": "r²SCAN+rVV10", "program": "our DFT code", "energy_above_hull_meV_per_atom": 0, "magnetic_order": "none"}, "notes_on_the_results": {"notes": ["Part of Al 3p lies far down, among the s bands, which pull its lower mark down to −10.9 eV, and can pull its centre too, which comes out at −4.85 eV, so neither is given as a value.", "The highest energy at which Rb 4p holds most of the states is −11.18 eV, with no empty range between that and the next filled states.", "The rest of the states lies in shells that aren't named, such as most elements' outer s, or in no orbital, as between the atoms. At the conduction-band bottom it is so large that the named shells are a poor description. Most metals' empty p shells aren't projected on, so their neighbours' counts and shares take in part of that weight."]}, "run_times": {"this_property": ["Our DFT code, r²SCAN+rVV10 single point with density of states (16 atoms, 60 k-points, 480-point k-mesh for the density of states): 64 s on 16 vCPUs (Intel Xeon)."]}}